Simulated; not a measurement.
{"material": "I-42d ZnCN₂(100) on C2/m MnPS₃(001)", "family": "junctions of semiconductors and insulators", "design": {"substrate": "MnPS3", "film": "ZnCN2", "fit": 1}, "method": "One abrupt interface between two stoichiometric slabs in vacuum, at 0 K, with the film strained to the substrate. Indices are on the axes of each space group's standard setting. Each crystal was relaxed beforehand in r²SCAN+rVV10 in VASP. The learned potential PET-MAD ranked its faces and endings, and with D3 chose the arrangement, and but for magnetic metals and some other magnets set the film's thinning and inner displacements and each slab's far face, which DFT holds as they are. r²SCAN+rVV10 in our DFT code (PAW, 480 eV, dipole correction) relaxed up to 6 Å on each side of the interface, and the same atoms of each slab alone, for up to three pairs of endings. The values are those of the pair with the highest work of separation less the cost of its two cuts, which is the potential's less what the bare slabs gain in DFT. Band edges are those of the unstrained bulk crystals in HSE06, plus any spin–orbit shift from r²SCAN in VASP, lined up by the atoms' potentials in each slab's middle, and followed to the interface along any field there.", "check_against_measurements": {"summary": "The valence offsets were compared with published measurements on 103 pairs, whatever face was measured, and the conduction offsets on 40, many of them derived from measured gaps. They were 0.91 and 0.93 eV off (root mean square). Half of the valence offsets were within 0.38 eV, but 19 missed by over 1 eV, and the worst by 3.9 eV. Sorted afterwards, those with a face that is said to be made neutral by a partly filled plane, or with a warning of a field, did no better than predicting no change, and those with a gap of over 6 eV were about 1.2 eV off. The work and the dipole are unchecked. About a fifth of the library was added after this comparison: most of its magnets, ordered alloys and semimetals, every crystal of over 24 atoms, and those with Pr, Nd or a noble gas.", "properties": {"valence offset": {"bar": "missed, with a mean error in a change of 0.92 eV, against a bar of 0.35 and 1.76 for predicting no change", "least_change_taken_as_resolved": "0.95 eV"}, "conduction offset": {"bar": "missed, with a mean error in a change of 0.70 eV, against a bar of 0.35 and 1.42 for predicting no change", "least_change_taken_as_resolved": "0.95 eV"}}}, "known_limit": "Our DFT code often warns that a k-mesh, which is shifted off Γ, lacks the crystal's symmetry. For 107 bulk crystals with that warning, the HSE06 gaps were within 0.1 eV of VASP's. Its effect on the slabs is untested.", "warnings": ["HSE06 can miss a magnet's gap by over 1 eV. It makes those of iron(III)'s and chromium(III)'s oxides too wide, and those of manganese(II)'s compounds too narrow.", "Nothing tests how far the two crystals would react in time, or whether this interface could be grown. Other faces, endings or oxygen contents can give very different values."], "caution": "Some of these results are doubtful; see the notes after them.", "substrate": {"formula": "MnPS3", "space_group": "C2/m", "lattice_lengths_A": [6.027, 10.438, 6.794], "face": "(001)", "cells_in_the_ending": 1, "outer_planes_before_relaxing": "S₃, P at 0.5 Å, Mn₂ at 1.6 Å, P at 2.7 Å", "on_the_relaxed_bare_face": "each element's outermost atom lies at a depth of 0.0 Å for S, 0.5 Å for P and 1.6 Å for Mn", "space_group_note": "The group is that without the spins. The cell was relaxed in a magnetic order of lower symmetry.", "hse06_gap_eV": 2.99, "r2scan_rvv10_gap_without_spin_orbit_coupling_eV": 1.91, "spin_orbit_coupling_included": false, "bare_ionisation_energy_eV": 6.69, "bare_electron_affinity_eV": 3.7}, "film": {"formula": "ZnCN2", "space_group": "I-42d", "lattice_lengths_A": [8.693, 8.693, 5.449], "face": "(100)", "cells_in_the_ending": 1, "outer_planes_before_relaxing": "Zn, CN₂ at 1.0 Å, N₂ at 2.1 Å, Zn₂C₂ at 2.6 Å", "on_the_relaxed_bare_face": "each element's outermost atom lies at a depth of 0.0 Å for C, 0.0 Å for Zn and 0.0 Å for N", "note": "The lattice lengths are the unstrained crystal's, and the bare levels the strained film's.", "hse06_gap_eV": 4.92, "r2scan_rvv10_gap_without_spin_orbit_coupling_eV": 3.79, "spin_orbit_coupling_included": true, "bare_ionisation_energy_eV": 6.35, "bare_electron_affinity_eV": 1.43}, "fit": "2 cells of ZnCN₂(100) on 3 of MnPS₃(001), with [011] along [010], in 94.4 Å² and 250 atoms; the film is strained by +4.0% and −4.2% in the plane and +0.7% along its normal", "values": {"valence_offset_eV": 1.24, "conduction_offset_eV": 3.17, "work_of_separation_J_per_m2": 0.29, "shortest_distance_across_A": 2.52, "interface_dipole_eV": 0.9, "alignment": "staggered (type II), with the lower conduction edge in MnPS₃ and the higher valence edge in ZnCN₂"}, "standard_errors": {"valence_offset_eV": 0.08, "conduction_offset_eV": 0.08, "interface_dipole_eV": 0.08}, "definitions": {"valence_offset_eV": "The film's valence edge less the substrate's.", "conduction_offset_eV": "The film's conduction edge less the substrate's.", "work_of_separation_J_per_m2": "The energy to part the interface into two relaxed slabs, with the film still strained.", "shortest_distance_across_A": "The shortest distance between an atom of the substrate and one of the film.", "interface_dipole_eV": "How far joining raises the film's levels against the substrate's, from where a common vacuum level puts them.", "standard_errors": "Rough allowances for tied endings, a field in a slab, charge in r²SCAN's bands or a semimetal's gap on the k-mesh. They aren't statistical, and leave out the method's own error."}, "search": ["the learned potential PET-MAD, with D3's dispersion, relaxed 30 placings of 2 pairs of endings, and has a work of separation of 0.32 J/m² for this one", "MnPS₃ ends, before relaxing and in one cell of its face, in S₃, P at 0.5 Å, Mn₂ at 1.6 Å, P at 2.7 Å", "ZnCN₂ ends, before relaxing and in one cell of its face, in Zn, CN₂ at 1.0 Å, N₂ at 2.1 Å, Zn₂C₂ at 2.6 Å", "the potential has no spin, and was given Mg in place of Mn", "in the search, magnetic MnPS₃ kept its bulk's structure throughout"], "other_endings": ["in the same DFT with ZnCN₂ ending in N, ZnC at 0.5 Å, N at 1.0 Å, ZnCN₂ at 2.1 Å (the cut goes through a plane of Zn₂C₂, and leaves it partly filled, with ZnC), which ranks 0.08 J/m² behind: valence offset −0.26 eV, conduction offset +1.67 eV, dipole +0.32 eV and work of separation 0.17 J/m², with a bare ionisation energy of 7.27 eV for ZnCN₂ and Zn–S nearest across (its joined cell's furthest atom, of N, moved 0.72 Å; less sure, for a field in a slab)"], "bonding": "shortest distance across 2.52 Å (Zn–S, the film's atom first); contacts within 1.17 times their covalent radii and 0.7 Å of both atoms' shortest: Zn–S 2.1 per nm² at 2.52–2.54 Å", "magnetism": ["bulk MnPS₃ is antiferromagnetic, with 4.4 µB on Mn, which came lowest from 10 collinear starts in VASP's r²SCAN before it was relaxed, though another nearly ties with it; longer and non-collinear orders weren't tried, and the real crystal's may differ", "in our DFT code's spheres, which differ from VASP's, its magnetic atoms nearest the interface have 4.3 µB on Mn, against 4.3 µB on Mn at the bare face; inside the slab they have 4.3 µB on Mn", "MnPS₃'s cells are counted as magnetic ones, and its slab's moments needn't cancel", "with spins started as in the bulk, the joined cell has 0.0 µB, and its parts 0.0"], "moments_of_the_structures_atoms_bohr_magnetons": [0.0, -0.0, 0.0, 0.0, 4.33, -4.34, 0.0, -0.0, 0.0, 0.0, -0.0, -0.0, 0.0, -0.0, 4.33, -4.33, 0.0, -0.0, 0.0, 0.0, -0.0, 0.0, 0.0, -0.0, 4.32, -4.33, -0.0, -0.0, -0.0, -0.0, 0.0, -0.0, 0.0, 0.0, 4.34, -4.34, 0.0, -0.0, 0.0, 0.0, -0.0, -0.0, 0.0, 0.0, 4.33, -4.33, -0.0, -0.0, 0.0, 0.0, -0.0, 0.0, -0.0, -0.0, 4.33, -4.32, 0.0, -0.0, -0.0, 0.0, 0.0, -0.0, 0.0, 0.0, 4.34, -4.34, 0.0, -0.0, 0.0, 0.0, -0.0, -0.0, 0.0, 0.0, 4.33, -4.33, -0.0, -0.0, 0.0, 0.0, 0.0, 0.0, 0.0, -0.0, 4.32, -4.32, -0.0, -0.0, 0.0, 0.0, -0.0, -0.0, -0.0, -0.0, -0.0, 0.0, -0.0, 0.0, -0.0, -0.0, 0.0, 0.0, -0.0, 0.0, -0.0, -0.0, -0.0, -0.0, -0.0, 0.0, -0.0, 0.0, -0.0, -0.0, -0.0, -0.0, -0.0, 0.0, 0.0, 0.0, -0.0, -0.0, -0.0, -0.0, -0.0, 0.0, 0.0, 0.0, -0.0, 0.0, -0.0, -0.0, 0.0, -0.0, 0.0, 0.0, -0.0, 0.0, 0.0, 0.0, 0.0, -0.0, 0.0, 0.0, 0.0, 0.0, -0.0, -0.0, -0.0, -0.0, 0.0, 0.0, -0.0, -0.0, 0.0, 0.0, -0.0, -0.0, 0.0, 0.0, 0.0, -0.0, 0.0, 0.0, 0.0, -0.0, -0.0, 0.0, 0.0, 0.0, -0.0, 0.0, -0.0, -0.0, -0.0, 0.0, -0.0, -0.0, -0.0, 0.0, 0.0, 0.0, -0.0, 0.0, -0.0, -0.0, -0.0, -0.0, -0.0, 0.0, 0.0, 0.0, 0.0, -0.0, -0.0, -0.0, -0.0, -0.0, 0.0, 0.0, -0.0, -0.0, 0.0, -0.0, -0.0, 0.0, 0.0, 0.0, -0.0, -0.0, -0.0, -0.0, 0.0, 0.0, 0.0, 0.0, -0.0, -0.0, -0.0, -0.0, -0.0, 0.0, -0.0, 0.0, -0.0, 0.0, -0.0, -0.0, -0.0, 0.0, 0.0, 0.0, -0.0, -0.0, -0.0, -0.0, 0.0, -0.0, -0.0, -0.0, 0.0, 0.0, -0.0, 0.0, -0.0, 0.0, -0.0, 0.0, -0.0, -0.0], "structure": {"cell_A": [[0.0, 10.438, 0.0], [-9.041, 5.219, 0.0], [0.0, 0.0, 53.76]], "symbols": "S S S P Mn Mn P S S S S S S P Mn Mn P S S S S S S P Mn Mn P S S S S S S P Mn Mn P S S S S S S P Mn Mn P S S S S S S P Mn Mn P S S S S S S P Mn Mn P S S S S S S P Mn Mn P S S S S S S P Mn Mn P S S S Zn C N N N N Zn Zn C C N N N N C Zn Zn C N N N N Zn Zn C C N N N N C Zn Zn C N N N N Zn Zn C C N N N N C Zn Zn C N N N N Zn Zn C C N N N N C Zn Zn C N N N N Zn Zn C C N N N N C Zn Zn C N N N N Zn Zn C C N N N N C Zn Zn C N N N N Zn Zn C C N N N N C Zn Zn C N N N N Zn Zn C C N N N N C Zn Zn C N N N N Zn Zn C C N N N N C Zn Zn C N N N N Zn Zn C C N N N N C Zn", "substrate_atoms": 90, "positions_from_the_learned_potential_A": [[-9.02, 13.96, 6.95], [-3.0, 6.92, 6.95], [-8.95, 10.44, 6.95], [-6.99, 10.44, 7.47], [-3.98, 8.69, 8.56], [-0.96, 6.96, 8.56], [-0.96, 10.44, 9.66], [-5.03, 10.44, 10.17], [-7.97, 12.13, 10.18], [-1.94, 8.74, 10.18], [-4.02, 8.74, 13.44], [-1.01, 6.92, 13.44], [-6.96, 10.44, 13.45], [-1.98, 5.22, 13.96], [-1.99, 8.69, 15.06], [-8.01, 12.18, 15.06], [-5.0, 10.44, 16.16], [-3.04, 10.44, 16.67], [-2.97, 6.92, 16.68], [-8.99, 13.96, 16.68], [-2.03, 8.74, 19.94], [-8.06, 12.13, 19.94], [-1.96, 5.22, 19.95], [-9.04, 10.44, 20.46], [0.0, 8.69, 21.56], [-3.01, 6.96, 21.56], [-3.02, 10.44, 22.65], [-1.06, 10.44, 23.17], [-0.98, 6.92, 23.17], [-3.99, 8.74, 23.17], [-6.01, 8.74, 6.95], [-9.02, 6.92, 6.95], [-5.93, 5.22, 6.95], [-3.97, 5.22, 7.47], [-0.96, 3.48, 8.56], [-6.99, 6.96, 8.56], [-6.99, 10.44, 9.66], [-2.02, 5.22, 10.17], [-4.95, 6.92, 10.18], [-7.97, 8.74, 10.18], [-1.01, 3.52, 13.44], [-7.04, 6.92, 13.44], [-3.95, 5.22, 13.45], [-8.01, 5.22, 13.96], [-8.01, 8.69, 15.06], [-5.0, 6.96, 15.06], [-1.99, 5.22, 16.16], [-0.03, 5.22, 16.67], [-8.99, 6.92, 16.68], [-5.98, 8.74, 16.68], [-8.06, 8.74, 19.94], [-5.05, 6.92, 19.94], [-7.99, 5.22, 19.95], [-6.02, 5.22, 20.46], [-6.03, 8.69, 21.56], [0.0, 1.74, 21.56], [-0.0, 5.22, 22.65], [-7.08, 10.44, 23.17], [-7.01, 6.92, 23.17], [-0.98, 3.52, 23.17], [-3.0, 3.52, 6.95], [-6.01, 12.13, 6.95], [-2.92, 10.44, 6.95], [-0.96, 10.44, 7.47], [-6.99, 13.91, 8.56], [-3.98, 12.18, 8.56], [-3.98, 5.22, 9.66], [-8.04, 5.22, 10.17], [-1.94, 1.7, 10.18], [-4.95, 3.52, 10.18], [-7.04, 13.96, 13.44], [-4.02, 12.13, 13.44], [-0.93, 10.44, 13.45], [-5.0, 10.44, 13.96], [-5.0, 3.48, 15.06], [-1.99, 1.74, 15.06], [-8.02, 5.22, 16.16], [-6.06, 5.22, 16.67], [-5.98, 12.13, 16.68], [-2.97, 3.52, 16.68], [-5.05, 3.52, 19.94], [-2.03, 1.7, 19.94], [-4.97, 10.44, 19.95], [-3.01, 10.44, 20.46], [-3.01, 3.48, 21.56], [-6.03, 12.18, 21.56], [-6.03, 5.22, 22.65], [-4.07, 5.22, 23.17], [-3.99, 12.13, 23.17], [-7.01, 13.96, 23.17], [-2.55, 3.24, 46.72], [-0.39, 1.37, 46.78], [-0.84, 2.49, 46.7], [-4.39, 2.86, 46.81], [-1.81, 4.83, 45.76], [-8.54, 13.12, 45.59], [-0.45, 3.71, 44.89], [-4.87, 12.14, 45.12], [-7.61, 12.65, 45.02], [-2.43, 5.7, 45.18], [-6.65, 12.13, 44.42], [-7.61, 9.16, 44.6], [-3.8, 2.74, 43.68], [-1.37, 2.58, 43.55], [-2.6, 2.65, 43.59], [-7.07, 10.59, 43.31], [-0.34, 1.3, 42.49], [-0.36, 6.51, 42.24], [-0.98, 7.56, 42.2], [-8.76, 10.69, 42.25], [-1.28, 10.51, 41.25], [-8.38, 7.74, 41.24], [-0.54, 8.79, 40.69], [-0.09, 4.24, 40.7], [-2.89, 4.64, 40.68], [-2.25, 11.0, 40.68], [-1.95, 4.1, 40.12], [-3.19, 11.54, 40.12], [-8.31, 10.4, 39.12], [-1.35, 7.85, 39.12], [-7.09, 10.43, 39.11], [-2.58, 2.6, 38.92], [-0.31, 6.52, 38.12], [-0.32, 1.3, 37.83], [-1.01, 2.3, 37.8], [-4.14, 2.9, 37.8], [-1.28, 5.3, 36.87], [-8.38, 12.96, 36.87], [-0.54, 3.57, 36.32], [-4.61, 12.07, 36.32], [-7.41, 12.47, 36.31], [-2.25, 5.78, 36.31], [-6.47, 11.93, 35.74], [-7.71, 8.93, 35.74], [-3.79, 2.58, 34.74], [-1.35, 2.63, 34.74], [-2.57, 2.6, 34.73], [-7.1, 10.43, 34.54], [-0.31, 1.3, 33.74], [-0.32, 6.52, 33.46], [-1.01, 7.52, 33.43], [-8.67, 10.73, 33.43], [-1.28, 10.51, 32.49], [-8.38, 7.74, 32.49], [-0.54, 8.79, 31.94], [-0.09, 4.24, 31.94], [-2.89, 4.64, 31.93], [-2.25, 11.0, 31.93], [-1.95, 4.1, 31.36], [-3.19, 11.54, 31.36], [-8.32, 10.37, 30.37], [-1.36, 7.75, 30.39], [-7.1, 10.43, 30.35], [-2.58, 2.6, 30.16], [-0.38, 6.39, 29.29], [-0.34, 1.22, 29.1], [-0.99, 2.26, 29.08], [-4.18, 2.95, 29.1], [-1.43, 5.16, 28.09], [-8.43, 12.74, 28.07], [-0.53, 3.48, 27.54], [-4.63, 12.17, 27.56], [-7.39, 12.38, 27.5], [-2.38, 5.58, 27.46], [-6.4, 12.03, 26.94], [-7.81, 8.84, 26.92], [-3.76, 2.91, 26.07], [-1.4, 2.32, 26.04], [-2.58, 2.61, 26.03], [-0.88, 0.52, 25.57], [-7.07, 5.85, 46.72], [-4.91, 3.98, 46.78], [-5.36, 5.1, 46.7], [-8.91, 5.47, 46.81], [-6.33, 7.44, 45.76], [-4.02, 10.51, 45.59], [-4.97, 6.32, 44.89], [-0.34, 9.53, 45.12], [-3.09, 10.04, 45.02], [-6.95, 8.31, 45.18], [-2.12, 9.52, 44.42], [-3.09, 6.55, 44.6], [-8.33, 5.35, 43.68], [-5.9, 5.19, 43.55], [-7.12, 5.26, 43.59], [-2.55, 7.98, 43.31], [-4.86, 3.9, 42.49], [-4.88, 9.12, 42.24], [-5.51, 10.17, 42.2], [-4.24, 8.08, 42.25], [-5.8, 13.12, 41.25], [-3.86, 5.13, 41.24], [-5.06, 11.4, 40.69], [-4.61, 6.85, 40.7], [-7.41, 7.25, 40.68], [-6.77, 13.61, 40.68], [-6.47, 6.71, 40.12], [-7.71, 14.15, 40.12], [-3.79, 7.79, 39.12], [-5.87, 10.46, 39.12], [-2.57, 7.82, 39.11], [-7.1, 5.21, 38.92], [-4.83, 9.12, 38.12], [-4.84, 3.91, 37.83], [-5.53, 4.91, 37.8], [-8.67, 5.51, 37.8], [-5.8, 7.91, 36.87], [-3.86, 10.35, 36.87], [-5.06, 6.18, 36.32], [-0.09, 9.46, 36.32], [-2.89, 9.86, 36.31], [-6.77, 8.39, 36.31], [-1.95, 9.32, 35.74], [-3.19, 6.32, 35.74], [-8.31, 5.18, 34.74], [-5.87, 5.24, 34.74], [-7.09, 5.21, 34.73], [-2.58, 7.82, 34.54], [-4.83, 3.91, 33.74], [-4.84, 9.13, 33.46], [-5.53, 10.13, 33.43], [-4.14, 8.12, 33.43], [-5.8, 13.12, 32.49], [-3.86, 5.13, 32.49], [-5.06, 11.4, 31.94], [-4.61, 6.85, 31.94], [-7.41, 7.25, 31.93], [-6.77, 13.61, 31.93], [-6.47, 6.71, 31.36], [-7.71, 14.15, 31.36], [-3.8, 7.89, 30.38], [-5.88, 10.49, 30.37], [-2.58, 7.82, 30.37], [-7.1, 5.21, 30.17], [-4.78, 9.26, 29.29], [-4.83, 3.98, 29.11], [-5.49, 5.01, 29.08], [-8.72, 5.42, 29.08], [-5.8, 8.12, 28.08], [-3.74, 10.48, 28.09], [-5.1, 6.4, 27.7], [-0.07, 9.25, 27.69], [-2.78, 10.07, 27.45], [-6.83, 8.49, 27.5], [-1.82, 9.68, 26.81], [-3.34, 5.99, 26.82], [-8.26, 4.88, 26.02], [-5.94, 5.56, 26.02], [-7.1, 5.22, 26.0], [-4.26, 4.7, 25.59]], "relaxed_positions_A": [[-9.02, 13.96, 6.95], [-3.0, 6.92, 6.95], [-8.95, 10.44, 6.95], [-6.99, 10.44, 7.47], [-3.98, 8.69, 8.56], [-0.96, 6.96, 8.56], [-0.96, 10.44, 9.66], [-5.03, 10.44, 10.17], [-7.97, 12.13, 10.18], [-1.94, 8.74, 10.18], [-4.02, 8.74, 13.44], [-1.01, 6.92, 13.44], [-6.96, 10.44, 13.45], [-1.98, 5.22, 13.96], [-1.99, 8.69, 15.06], [-8.01, 12.18, 15.06], [-5.0, 10.44, 16.16], [-3.04, 10.44, 16.67], [-2.97, 6.92, 16.68], [-8.99, 13.96, 16.68], [-2.01, 8.74, 19.94], [-8.05, 12.14, 19.92], [-1.96, 5.23, 19.95], [-9.03, 10.45, 20.45], [0.03, 8.66, 21.56], [-2.99, 6.99, 21.56], [-3.06, 10.43, 22.65], [-1.07, 10.45, 23.16], [-0.98, 6.92, 23.19], [-4.0, 8.73, 23.2], [-6.01, 8.74, 6.95], [-9.02, 6.92, 6.95], [-5.93, 5.22, 6.95], [-3.97, 5.22, 7.47], [-0.96, 3.48, 8.56], [-6.99, 6.96, 8.56], [-6.99, 10.44, 9.66], [-2.02, 5.22, 10.17], [-4.95, 6.92, 10.18], [-7.97, 8.74, 10.18], [-1.01, 3.52, 13.44], [-7.04, 6.92, 13.44], [-3.95, 5.22, 13.45], [-8.01, 5.22, 13.96], [-8.01, 8.69, 15.06], [-5.0, 6.96, 15.06], [-1.99, 5.22, 16.16], [-0.03, 5.22, 16.67], [-8.99, 6.92, 16.68], [-5.98, 8.74, 16.68], [-8.05, 8.75, 19.92], [-5.04, 6.92, 19.96], [-7.98, 5.22, 19.96], [-6.02, 5.22, 20.47], [-6.04, 8.7, 21.58], [0.02, 1.78, 21.54], [0.01, 5.23, 22.65], [-7.08, 10.44, 23.19], [-7.03, 6.93, 23.18], [-0.98, 3.54, 23.15], [-3.0, 3.52, 6.95], [-6.01, 12.13, 6.95], [-2.92, 10.44, 6.95], [-0.96, 10.44, 7.47], [-6.99, 13.91, 8.56], [-3.98, 12.18, 8.56], [-3.98, 5.22, 9.66], [-8.04, 5.22, 10.17], [-1.94, 1.7, 10.18], [-4.95, 3.52, 10.18], [-7.04, 13.96, 13.44], [-4.02, 12.13, 13.44], [-0.93, 10.44, 13.45], [-5.0, 10.44, 13.96], [-5.0, 3.48, 15.06], [-1.99, 1.74, 15.06], [-8.02, 5.22, 16.16], [-6.06, 5.22, 16.67], [-5.98, 12.13, 16.68], [-2.97, 3.52, 16.68], [-5.04, 3.52, 19.95], [-2.02, 1.69, 19.93], [-4.97, 10.43, 19.94], [-3.0, 10.43, 20.45], [-2.99, 3.46, 21.54], [-6.04, 12.17, 21.56], [-6.07, 5.22, 22.67], [-4.07, 5.21, 23.16], [-4.01, 12.13, 23.17], [-7.0, 13.94, 23.19], [-2.55, 3.24, 46.74], [-0.4, 1.37, 46.8], [-0.85, 2.49, 46.72], [-4.39, 2.87, 46.83], [-1.81, 4.84, 45.78], [-8.55, 13.13, 45.61], [-0.45, 3.71, 44.9], [-4.87, 12.14, 45.14], [-7.61, 12.65, 45.04], [-2.44, 5.7, 45.19], [-6.65, 12.13, 44.44], [-7.61, 9.16, 44.62], [-3.81, 2.74, 43.7], [-1.38, 2.58, 43.56], [-2.6, 2.65, 43.61], [-7.08, 10.59, 43.32], [-0.34, 1.3, 42.51], [-0.37, 6.51, 42.26], [-0.99, 7.56, 42.22], [-8.77, 10.69, 42.27], [-1.29, 10.52, 41.26], [-8.39, 7.74, 41.26], [-0.55, 8.79, 40.71], [-0.09, 4.24, 40.71], [-2.9, 4.64, 40.7], [-2.26, 11.0, 40.7], [-1.96, 4.1, 40.13], [-3.2, 11.54, 40.13], [-8.32, 10.41, 39.14], [-1.36, 7.85, 39.14], [-7.1, 10.43, 39.12], [-2.58, 2.61, 38.94], [-0.32, 6.52, 38.14], [-0.32, 1.3, 37.85], [-1.01, 2.31, 37.82], [-4.15, 2.9, 37.82], [-1.29, 5.3, 36.89], [-8.39, 12.96, 36.88], [-0.55, 3.58, 36.33], [-4.61, 12.07, 36.34], [-7.42, 12.47, 36.32], [-2.26, 5.78, 36.32], [-6.48, 11.93, 35.76], [-7.72, 8.93, 35.76], [-3.8, 2.58, 34.76], [-1.36, 2.63, 34.76], [-2.58, 2.6, 34.75], [-7.1, 10.43, 34.56], [-0.32, 1.3, 33.76], [-0.32, 6.52, 33.47], [-1.01, 7.53, 33.44], [-8.67, 10.73, 33.44], [-1.29, 10.52, 32.51], [-8.39, 7.74, 32.51], [-0.55, 8.79, 31.96], [-0.09, 4.24, 31.96], [-2.9, 4.64, 31.95], [-2.26, 11.0, 31.95], [-1.96, 4.1, 31.38], [-3.2, 11.54, 31.38], [-8.32, 10.36, 30.37], [-1.36, 7.76, 30.38], [-7.1, 10.43, 30.35], [-2.58, 2.6, 30.17], [-0.37, 6.39, 29.3], [-0.34, 1.22, 29.1], [-0.99, 2.25, 29.08], [-4.18, 2.96, 29.1], [-1.44, 5.16, 28.11], [-8.42, 12.73, 28.05], [-0.52, 3.49, 27.58], [-4.65, 12.16, 27.59], [-7.38, 12.36, 27.47], [-2.38, 5.59, 27.46], [-6.4, 12.01, 26.88], [-7.81, 8.86, 26.86], [-3.77, 2.9, 26.05], [-1.4, 2.32, 26.02], [-2.59, 2.61, 26.02], [-0.88, 0.52, 25.63], [-7.07, 5.85, 46.74], [-4.92, 3.98, 46.8], [-5.37, 5.1, 46.72], [-8.91, 5.48, 46.83], [-6.33, 7.45, 45.78], [-4.02, 10.52, 45.61], [-4.97, 6.32, 44.9], [-0.35, 9.53, 45.14], [-3.09, 10.04, 45.04], [-6.96, 8.31, 45.19], [-2.13, 9.52, 44.44], [-3.09, 6.55, 44.62], [-8.33, 5.35, 43.7], [-5.9, 5.19, 43.56], [-7.12, 5.26, 43.61], [-2.56, 7.98, 43.32], [-4.86, 3.91, 42.51], [-4.89, 9.12, 42.26], [-5.51, 10.17, 42.22], [-4.25, 8.08, 42.27], [-5.81, 13.13, 41.26], [-3.87, 5.13, 41.26], [-5.07, 11.4, 40.71], [-4.61, 6.85, 40.71], [-7.42, 7.25, 40.7], [-6.78, 13.61, 40.7], [-6.48, 6.71, 40.13], [-7.72, 14.15, 40.13], [-3.8, 7.8, 39.14], [-5.88, 10.46, 39.14], [-2.58, 7.82, 39.12], [-7.1, 5.22, 38.94], [-4.84, 9.13, 38.14], [-4.84, 3.91, 37.85], [-5.53, 4.92, 37.82], [-8.67, 5.51, 37.82], [-5.81, 7.91, 36.89], [-3.87, 10.35, 36.88], [-5.07, 6.18, 36.33], [-0.09, 9.46, 36.34], [-2.9, 9.86, 36.32], [-6.78, 8.39, 36.32], [-1.96, 9.32, 35.76], [-3.2, 6.32, 35.76], [-8.32, 5.19, 34.76], [-5.88, 5.24, 34.76], [-7.1, 5.21, 34.75], [-2.58, 7.82, 34.56], [-4.84, 3.91, 33.76], [-4.84, 9.13, 33.47], [-5.53, 10.13, 33.44], [-4.15, 8.12, 33.44], [-5.81, 13.13, 32.51], [-3.87, 5.13, 32.51], [-5.07, 11.4, 31.96], [-4.61, 6.85, 31.96], [-7.42, 7.25, 31.95], [-6.78, 13.61, 31.95], [-6.48, 6.71, 31.38], [-7.72, 14.15, 31.38], [-3.81, 7.88, 30.38], [-5.88, 10.51, 30.37], [-2.58, 7.82, 30.36], [-7.1, 5.21, 30.18], [-4.8, 9.25, 29.3], [-4.83, 3.99, 29.11], [-5.49, 5.02, 29.07], [-8.72, 5.41, 29.08], [-5.81, 8.14, 28.06], [-3.73, 10.48, 28.1], [-5.1, 6.42, 27.7], [-0.08, 9.23, 27.7], [-2.79, 10.07, 27.45], [-6.84, 8.51, 27.46], [-1.84, 9.65, 26.79], [-3.33, 6.02, 26.81], [-8.26, 4.86, 25.99], [-5.94, 5.58, 25.97], [-7.1, 5.21, 25.98], [-4.27, 4.71, 25.64]], "largest_force_eV_per_A": 0.048}, "notes_on_the_results": {"warnings": ["The slab of ZnCN₂ carries a field, by which its levels are put 0.55 eV higher at the interface than in its middle. The values are less sure for that."]}, "run_times": ["structure search with the learned potential PET-MAD and D3 (250 atoms): 911 s on 16 vCPUs (AMD EPYC).", "r²SCAN+rVV10 potentials and edges of a bulk crystal in our DFT code, 2 runs (10 to 16 atoms): 10 to 22 s each on 16 vCPUs (AMD EPYC).", "HSE06 band edges of a bulk crystal in our DFT code, 2 runs (10 to 16 atoms): 15 to 52 s each on 16 vCPUs (AMD EPYC).", "r²SCAN+rVV10 relaxation of a slab in our DFT code, 5 runs (90 to 250 atoms): 71 to 1,256 s each on 16 vCPUs (AMD EPYC, Intel Xeon).", "r²SCAN+rVV10 single point of a slab in our DFT code, 5 runs (90 to 250 atoms): 40 to 543 s each on 16 vCPUs (AMD EPYC, Intel Xeon)."]}